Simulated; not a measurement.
{"material": "Fddd SrN₆(011) on Pn-3m Cu₂O(110)", "family": "junctions of semiconductors and insulators", "design": {"substrate": "Cu2O", "film": "SrN6", "fit": 1}, "method": "One abrupt interface between two stoichiometric slabs in vacuum, at 0 K, with the film strained to the substrate. Indices are on the axes of each space group's standard setting. Each crystal was relaxed beforehand in r²SCAN+rVV10 in VASP. The learned potential PET-MAD ranked its faces and endings, and with D3 chose the arrangement, and but for magnetic metals and some other magnets set the film's thinning and inner displacements and each slab's far face, which DFT holds as they are. r²SCAN+rVV10 in our DFT code (PAW, 480 eV, dipole correction) relaxed up to 6 Å on each side of the interface, and the same atoms of each slab alone, for up to three pairs of endings. The values are those of the pair with the highest work of separation less the cost of its two cuts, which is the potential's less what the bare slabs gain in DFT. Band edges are those of the unstrained bulk crystals in HSE06, plus any spin–orbit shift from r²SCAN in VASP, lined up by the atoms' potentials in each slab's middle, and followed to the interface along any field there.", "check_against_measurements": {"summary": "The valence offsets were compared with published measurements on 103 pairs, whatever face was measured, and the conduction offsets on 40, many of them derived from measured gaps. They were 0.91 and 0.93 eV off (root mean square). Half of the valence offsets were within 0.38 eV, but 19 missed by over 1 eV, and the worst by 3.9 eV. Sorted afterwards, those with a face that is said to be made neutral by a partly filled plane, or with a warning of a field, did no better than predicting no change, and those with a gap of over 6 eV were about 1.2 eV off. The work and the dipole are unchecked. About a fifth of the library was added after this comparison: most of its magnets, ordered alloys and semimetals, every crystal of over 24 atoms, and those with Pr, Nd or a noble gas.", "properties": {"valence offset": {"bar": "missed, with a mean error in a change of 0.92 eV, against a bar of 0.35 and 1.76 for predicting no change", "least_change_taken_as_resolved": "0.95 eV"}, "conduction offset": {"bar": "missed, with a mean error in a change of 0.70 eV, against a bar of 0.35 and 1.42 for predicting no change", "least_change_taken_as_resolved": "0.95 eV"}}}, "known_limit": "Our DFT code often warns that a k-mesh, which is shifted off Γ, lacks the crystal's symmetry. For 107 bulk crystals with that warning, the HSE06 gaps were within 0.1 eV of VASP's. Its effect on the slabs is untested.", "warnings": ["Nothing tests how far the two crystals would react in time, or whether this interface could be grown. Other faces, endings or oxygen contents can give very different values."], "caution": "Some of these results are doubtful; see the notes after them.", "substrate": {"formula": "Cu2O", "space_group": "Pn-3m", "lattice_lengths_A": [4.24, 4.24, 4.24], "face": "(110)", "cells_in_the_ending": 1, "outer_planes_before_relaxing": "Cu, Cu₂O₂ at 1.5 Å, Cu₂ at 3.0 Å (the cut goes through a plane of Cu₂, and leaves it partly filled, with Cu)", "on_the_relaxed_bare_face": "each element's outermost atom lies at a depth of 0.0 Å for Cu and 0.2 Å for O", "hse06_gap_eV": 1.95, "r2scan_rvv10_gap_without_spin_orbit_coupling_eV": 0.79, "spin_orbit_coupling_included": true, "bare_ionisation_energy_eV": 5.39, "bare_electron_affinity_eV": 3.44}, "film": {"formula": "SrN6", "space_group": "Fddd", "lattice_lengths_A": [6.105, 11.567, 11.611], "face": "(011)", "cells_in_the_ending": 1, "outer_planes_before_relaxing": "N₂, N₂ at 0.5 Å, N₂ at 1.1 Å, Sr₂ at 1.6 Å", "on_the_relaxed_bare_face": "each element's outermost atom lies at a depth of 0.0 Å for N and 1.5 Å for Sr", "note": "The lattice lengths are the unstrained crystal's, and the bare levels the strained film's.", "hse06_gap_eV": 4.91, "r2scan_rvv10_gap_without_spin_orbit_coupling_eV": 4.04, "spin_orbit_coupling_included": true, "bare_ionisation_energy_eV": 7.14, "bare_electron_affinity_eV": 2.22}, "fit": "1 cell of SrN₆(011) on 2 of Cu₂O(110), with [100] along [1-10], in 50.8 Å² and 166 atoms; the film is strained by +3.5% and −1.8% in the plane and +0.8% along its normal", "values": {"valence_offset_eV": -1.86, "conduction_offset_eV": 1.1, "work_of_separation_J_per_m2": 0.67, "shortest_distance_across_A": 1.83, "interface_dipole_eV": -0.12, "alignment": "straddling (type I), with the lower conduction edge in Cu₂O and the higher valence edge in Cu₂O"}, "standard_errors": {}, "definitions": {"valence_offset_eV": "The film's valence edge less the substrate's.", "conduction_offset_eV": "The film's conduction edge less the substrate's.", "work_of_separation_J_per_m2": "The energy to part the interface into two relaxed slabs, with the film still strained.", "shortest_distance_across_A": "The shortest distance between an atom of the substrate and one of the film.", "interface_dipole_eV": "How far joining raises the film's levels against the substrate's, from where a common vacuum level puts them."}, "search": ["the learned potential PET-MAD, with D3's dispersion, relaxed 32 placings, and has a work of separation of 0.77 J/m² for this one", "Cu₂O ends, before relaxing and in one cell of its face, in Cu, Cu₂O₂ at 1.5 Å, Cu₂ at 3.0 Å (the cut goes through a plane of Cu₂, and leaves it partly filled, with Cu)", "SrN₆ ends, before relaxing and in one cell of its face, in N₂, N₂ at 0.5 Å, N₂ at 1.1 Å, Sr₂ at 1.6 Å"], "other_endings": [], "bonding": "shortest distance across 1.83 Å (N–Cu, the film's atom first); contacts within 1.17 times their covalent radii and 0.7 Å of both atoms' shortest: N–Cu 3.9 per nm² at 1.83–1.84 Å, Sr–O 3.9 per nm² at 2.76–2.78 Å", "structure": {"cell_A": [[0.0, 5.996, 0.0], [-8.48, 0.0, 0.0], [0.0, 0.0, 57.6]], "symbols": "Cu Cu Cu O O Cu Cu Cu Cu O O Cu Cu Cu Cu O O Cu Cu Cu Cu O O Cu Cu Cu Cu O O Cu Cu Cu Cu O O Cu Cu Cu Cu O O Cu Cu Cu Cu O O Cu Cu Cu Cu O O Cu Cu Cu Cu O O Cu Cu Cu Cu O O Cu Cu Cu Cu O O Cu Cu Cu Cu O O Cu Cu Cu Cu O O Cu Cu Cu Cu O O Cu Cu Cu Cu O O Cu N N N N N N Sr Sr N N N N N N N N N N N N Sr Sr N N N N N N N N N N N N Sr Sr N N N N N N N N N N N N Sr Sr N N N N N N N N N N N N Sr Sr N N N N N N", "substrate_atoms": 96, "positions_from_the_learned_potential_A": [[-2.42, 3.0, 7.12], [-0.88, 4.6, 7.94], [-0.88, 1.41, 7.93], [-4.19, 3.0, 7.78], [-1.99, 0.0, 7.8], [-3.1, 0.0, 9.25], [-3.32, 3.0, 9.44], [-1.0, 1.52, 10.79], [-1.0, 4.49, 10.79], [-4.19, 0.01, 10.75], [-2.09, 3.0, 10.82], [-3.18, 3.0, 12.27], [-3.18, 0.0, 12.27], [-1.06, 4.5, 13.77], [-1.06, 1.5, 13.77], [-4.24, 3.0, 13.77], [-2.12, 0.0, 13.77], [-3.18, 0.0, 15.27], [-3.18, 3.0, 15.27], [-1.06, 1.5, 16.77], [-1.06, 4.5, 16.77], [-4.24, 0.0, 16.77], [-2.12, 3.0, 16.77], [-3.18, 3.0, 18.27], [-3.18, 0.0, 18.27], [-1.06, 4.5, 19.77], [-1.06, 1.5, 19.77], [-4.24, 3.0, 19.77], [-2.12, 0.0, 19.77], [-3.18, 0.0, 21.27], [-3.18, 3.0, 21.27], [-1.06, 1.5, 22.77], [-1.06, 4.5, 22.77], [-4.24, 0.0, 22.77], [-2.12, 3.0, 22.77], [-3.18, 3.0, 24.27], [-3.18, 0.0, 24.27], [-1.02, 4.5, 25.71], [-1.02, 1.51, 25.71], [-4.2, 3.0, 25.78], [-2.08, 0.01, 25.71], [-3.3, 6.0, 27.08], [-3.31, 3.0, 27.41], [-1.31, 1.55, 28.5], [-1.29, 4.45, 28.54], [-4.51, 5.97, 28.47], [-2.32, 3.0, 28.94], [-3.1, 5.96, 29.65], [-6.66, 3.0, 7.12], [-5.12, 4.6, 7.94], [-5.12, 1.41, 7.93], [-8.43, 3.0, 7.78], [-6.23, 0.0, 7.8], [-7.34, 0.0, 9.25], [-7.56, 3.0, 9.44], [-5.24, 1.52, 10.79], [-5.24, 4.49, 10.79], [-8.43, 0.01, 10.75], [-6.33, 3.0, 10.82], [-7.42, 3.0, 12.27], [-7.42, 0.0, 12.27], [-5.3, 4.5, 13.77], [-5.3, 1.5, 13.77], [0.0, 3.0, 13.77], [-6.36, 0.0, 13.77], [-7.42, 0.0, 15.27], [-7.42, 3.0, 15.27], [-5.3, 1.5, 16.77], [-5.3, 4.5, 16.77], [0.0, 0.0, 16.77], [-6.36, 3.0, 16.77], [-7.42, 3.0, 18.27], [-7.42, 0.0, 18.27], [-5.3, 4.5, 19.77], [-5.3, 1.5, 19.77], [0.0, 3.0, 19.77], [-6.36, 0.0, 19.77], [-7.42, 0.0, 21.27], [-7.42, 3.0, 21.27], [-5.3, 1.5, 22.77], [-5.3, 4.5, 22.77], [0.0, 0.0, 22.77], [-6.36, 3.0, 22.77], [-7.42, 3.0, 24.27], [-7.42, 0.0, 24.27], [-5.26, 4.5, 25.71], [-5.26, 1.5, 25.71], [-8.44, 3.01, 25.78], [-6.32, 0.0, 25.71], [-7.55, 6.0, 27.08], [-7.55, 2.99, 27.41], [-5.53, 1.53, 28.54], [-5.54, 4.43, 28.5], [-0.27, 0.01, 28.47], [-6.56, 2.98, 28.94], [-7.34, 0.01, 29.65], [-3.24, 5.81, 50.47], [-7.53, 0.2, 50.48], [-3.79, 0.77, 50.1], [-8.05, 5.23, 50.12], [-4.32, 1.76, 49.72], [-0.08, 4.22, 49.75], [-2.68, 3.75, 49.01], [-6.93, 2.24, 48.99], [-5.33, 4.37, 48.52], [-1.08, 1.65, 48.48], [-5.87, 5.24, 47.98], [-1.58, 0.74, 47.95], [-6.45, 0.12, 47.44], [-2.1, 5.82, 47.44], [-7.32, 2.88, 46.45], [-3.14, 3.14, 46.49], [-7.83, 3.72, 45.82], [-3.74, 2.29, 45.94], [-8.31, 4.54, 45.14], [-4.3, 1.44, 45.37], [-6.85, 0.75, 44.9], [-2.61, 5.23, 44.93], [-1.16, 1.44, 44.7], [-5.17, 4.53, 44.47], [-1.51, 2.22, 43.9], [-5.77, 3.71, 43.88], [-1.87, 3.03, 43.15], [-6.41, 2.89, 43.32], [-3.33, 5.95, 42.57], [-7.28, 0.09, 42.38], [-3.7, 0.76, 41.81], [-7.92, 5.26, 41.82], [-4.05, 1.54, 41.01], [-0.04, 4.44, 41.24], [-2.6, 3.74, 40.77], [-6.83, 2.23, 40.8], [-5.38, 4.43, 40.57], [-0.91, 1.54, 40.34], [-5.73, 5.22, 39.77], [-1.52, 0.72, 39.75], [-6.1, 0.03, 39.01], [-2.15, 5.89, 39.19], [-7.55, 2.95, 38.43], [-3.02, 3.08, 38.25], [-7.92, 3.76, 37.67], [-3.66, 2.26, 37.69], [-8.28, 4.54, 36.88], [-4.27, 1.44, 37.11], [-6.82, 0.75, 36.64], [-2.58, 5.23, 36.67], [-0.95, 1.35, 36.18], [-5.14, 4.62, 36.13], [-1.48, 2.22, 35.62], [-5.67, 3.74, 35.58], [-2.04, 3.1, 35.08], [-6.23, 2.86, 35.05], [-2.99, 5.85, 34.06], [-7.25, 0.13, 34.05], [-3.52, 0.74, 33.52], [-7.77, 5.23, 33.52], [-4.01, 1.64, 32.94], [-8.26, 4.32, 32.96], [-2.37, 3.72, 32.59], [-6.61, 2.24, 32.58], [-4.94, 4.28, 31.94], [-0.71, 1.68, 31.93], [-5.57, 5.17, 31.53], [-1.33, 0.79, 31.53], [-6.23, 0.07, 31.14], [-1.99, 5.89, 31.14]], "relaxed_positions_A": [[-2.42, 3.0, 7.12], [-0.88, 4.6, 7.94], [-0.88, 1.41, 7.93], [-4.19, 3.0, 7.78], [-1.99, 0.0, 7.8], [-3.1, 0.0, 9.25], [-3.32, 3.0, 9.44], [-1.0, 1.52, 10.79], [-1.0, 4.49, 10.79], [-4.19, 0.01, 10.75], [-2.09, 3.0, 10.82], [-3.18, 3.0, 12.27], [-3.18, 0.0, 12.27], [-1.06, 4.5, 13.77], [-1.06, 1.5, 13.77], [-4.24, 3.0, 13.77], [-2.12, 0.0, 13.77], [-3.18, 0.0, 15.27], [-3.18, 3.0, 15.27], [-1.06, 1.5, 16.77], [-1.06, 4.5, 16.77], [-4.24, 0.0, 16.77], [-2.12, 3.0, 16.77], [-3.18, 3.0, 18.27], [-3.18, 0.0, 18.27], [-1.06, 4.5, 19.77], [-1.06, 1.5, 19.77], [-4.24, 3.0, 19.77], [-2.12, 0.0, 19.77], [-3.18, 0.0, 21.27], [-3.18, 3.0, 21.27], [-1.06, 1.5, 22.77], [-1.06, 4.5, 22.77], [-4.24, 0.0, 22.77], [-2.12, 3.0, 22.77], [-3.18, 3.0, 24.27], [-3.18, 0.0, 24.27], [-0.95, 4.48, 25.69], [-0.96, 1.53, 25.69], [-4.11, 2.99, 25.87], [-1.99, 0.01, 25.65], [-3.3, 5.97, 26.94], [-3.32, 3.02, 27.57], [-1.35, 1.63, 28.47], [-1.32, 4.44, 28.51], [-4.62, 5.94, 28.24], [-2.33, 3.04, 29.17], [-3.22, 6.04, 29.43], [-6.66, 3.0, 7.12], [-5.12, 4.6, 7.94], [-5.12, 1.41, 7.93], [-8.43, 3.0, 7.78], [-6.23, 0.0, 7.8], [-7.34, 0.0, 9.25], [-7.56, 3.0, 9.44], [-5.24, 1.52, 10.79], [-5.24, 4.49, 10.79], [-8.43, 0.01, 10.75], [-6.33, 3.0, 10.82], [-7.42, 3.0, 12.27], [-7.42, 0.0, 12.27], [-5.3, 4.5, 13.77], [-5.3, 1.5, 13.77], [0.0, 3.0, 13.77], [-6.36, 0.0, 13.77], [-7.42, 0.0, 15.27], [-7.42, 3.0, 15.27], [-5.3, 1.5, 16.77], [-5.3, 4.5, 16.77], [0.0, 0.0, 16.77], [-6.36, 3.0, 16.77], [-7.42, 3.0, 18.27], [-7.42, 0.0, 18.27], [-5.3, 4.5, 19.77], [-5.3, 1.5, 19.77], [0.0, 3.0, 19.77], [-6.36, 0.0, 19.77], [-7.42, 0.0, 21.27], [-7.42, 3.0, 21.27], [-5.3, 1.5, 22.77], [-5.3, 4.5, 22.77], [0.0, 0.0, 22.77], [-6.36, 3.0, 22.77], [-7.42, 3.0, 24.27], [-7.42, 0.0, 24.27], [-5.2, 4.46, 25.69], [-5.19, 1.51, 25.69], [-8.35, 3.01, 25.87], [-6.23, -0.01, 25.65], [-7.54, 6.01, 26.93], [-7.56, 2.97, 27.57], [-5.56, 1.54, 28.51], [-5.58, 4.35, 28.47], [-0.38, 0.04, 28.24], [-6.57, 2.94, 29.17], [-7.46, -0.06, 29.42], [-3.2, 5.82, 49.89], [-7.49, 0.21, 49.9], [-3.75, 0.78, 49.52], [-8.01, 5.24, 49.54], [-4.29, 1.77, 49.14], [-0.04, 4.23, 49.17], [-2.64, 3.76, 48.43], [-6.89, 2.25, 48.41], [-5.29, 4.37, 47.94], [-1.04, 1.66, 47.9], [-5.84, 5.25, 47.4], [-1.54, 0.75, 47.37], [-6.41, 0.12, 46.86], [-2.07, 5.83, 46.86], [-7.28, 2.88, 45.88], [-3.11, 3.15, 45.91], [-7.8, 3.72, 45.24], [-3.7, 2.3, 45.36], [-8.28, 4.55, 44.56], [-4.26, 1.45, 44.79], [-6.82, 0.75, 44.32], [-2.57, 5.23, 44.36], [-1.12, 1.44, 44.12], [-5.14, 4.54, 43.89], [-1.47, 2.23, 43.32], [-5.74, 3.72, 43.3], [-1.84, 3.04, 42.57], [-6.37, 2.9, 42.74], [-3.29, 5.95, 41.99], [-7.24, 0.09, 41.81], [-3.66, 0.77, 41.23], [-7.88, 5.27, 41.24], [-4.02, 1.55, 40.43], [-0.01, 4.45, 40.66], [-2.56, 3.75, 40.19], [-6.8, 2.24, 40.22], [-5.34, 4.44, 39.99], [-0.88, 1.54, 39.76], [-5.7, 5.22, 39.19], [-1.48, 0.72, 39.17], [-6.06, 0.04, 38.43], [-2.12, 5.9, 38.61], [-7.52, 2.96, 37.85], [-2.98, 3.09, 37.67], [-7.89, 3.76, 37.09], [-3.63, 2.27, 37.11], [-8.24, 4.55, 36.3], [-4.23, 1.45, 36.53], [-6.78, 0.75, 36.06], [-2.54, 5.23, 36.09], [-0.91, 1.38, 35.63], [-5.1, 4.61, 35.59], [-1.46, 2.23, 35.05], [-5.65, 3.75, 35.02], [-2.04, 3.08, 34.49], [-6.21, 2.88, 34.46], [-3.01, 5.9, 33.62], [-7.26, 0.13, 33.59], [-3.56, 0.76, 33.06], [-7.81, 5.24, 33.06], [-4.09, 1.6, 32.44], [-8.33, 4.37, 32.47], [-2.37, 3.61, 31.89], [-6.61, 2.37, 31.88], [-4.87, 4.41, 31.73], [-0.63, 1.59, 31.71], [-5.57, 5.22, 31.28], [-1.33, 0.76, 31.27], [-6.29, 0.04, 30.83], [-2.05, 5.93, 30.84]], "largest_force_eV_per_A": 0.019}, "notes_on_the_results": {"warnings": ["Cu₂O's bare levels, and so the dipole, are those of its partly filled plane, and may be far from a real surface's. So may the line-up, where the crystals hardly bond.", "Alone, the slab of Cu₂O has rearranged, moving an atom of Cu by 1.9 Å. Its bare levels are that slab's, and the work is measured against it.", "In the joined cell, through much of the slab of SrN₆, some distances between neighbours have changed by about 0.3 Å beyond any strain, so it may no longer have the structure that is named."]}, "run_times": ["structure search with the learned potential PET-MAD and D3 (166 atoms): 685 s on 16 vCPUs (AMD EPYC).", "r²SCAN+rVV10 potentials and edges of a bulk crystal in our DFT code, 2 runs (6 to 14 atoms): 6 to 7 s each on 16 vCPUs (AMD EPYC).", "HSE06 band edges of a bulk crystal in our DFT code, 2 runs (6 to 14 atoms): 9 to 13 s each on 16 vCPUs (AMD EPYC).", "r²SCAN+rVV10 relaxation of a slab in our DFT code, 4 runs (70 to 166 atoms): 38 to 3,065 s each on 16 vCPUs (AMD EPYC, Intel Xeon).", "r²SCAN+rVV10 single point of a slab in our DFT code, 3 runs (70 to 166 atoms): 29 to 603 s each on 16 vCPUs (AMD EPYC, Intel Xeon)."]}